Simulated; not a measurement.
{"formula": "YBi3Mo2O12", "space_group": "C2/c", "property": "effective masses", "method": {"name": "r²SCAN without spin–orbit coupling or phonons, as the bare bands' conductivity masses, averaged over each edge's carriers at 300 K", "program": "The DFT code and BoltzTraP2 26.3.1"}, "notes": ["A carrier's mass is the harmonic mean over directions.", "The distance to the next band is the least at one k-point, among the states within 0.1 eV of the edge.", "Spin–orbit coupling on its heavy atoms can change the masses markedly.", "Coordinates of k are in the reciprocal axes of the conventional cell.", "The remaining notes are on the crystal's structure and ground state.", "With spin–orbit coupling a gap in r²SCAN is usually too narrow, so it needn't be nearer the real one than the gap without."], "caution": "Some of these results are doubtful; see the notes after them.", "structure": {"cell": {"a": 17.039, "b": 11.564, "c": 5.514, "beta": 106.67}, "sites": [["Y", "4e", 0, 0.1066, 0.25], ["Bi", "4e", 0, 0.6549, 0.25], ["Bi", "8f", 0.1589, 0.115, 0.934], ["Mo", "8f", 0.1654, 0.3701, 0.4148], ["O", "8f", 0.0569, 0.2126, 0.0098], ["O", "8f", 0.0883, 0.0193, 0.5908], ["O", "8f", 0.0937, 0.4583, 0.205], ["O", "8f", 0.1083, 0.2798, 0.5783], ["O", "8f", 0.2183, 0.2891, 0.241], ["O", "8f", 0.2419, 0.4528, 0.6323]], "relaxed_in": "r²SCAN", "starting_structure": "a guess, made by putting other elements into another crystal's structure, and relaxing or resizing it with learned potentials"}, "values": {"electron_mass_mₑ": 3.1, "electron_masses_by_direction_mₑ": {"at 3° from c": 1.5, "at 3° from the normal to the bc plane": 4.2, "along b": 12}, "electron_density_of_states_mass_mₑ": 5.6, "effective_density_of_conduction_states_at_300_K_per_cm3": 3.3e+20, "conduction_bottom_at": "near k = (0.19, 0.01, −0.46)", "distance_to_the_next_conduction_band_eV": 0.0, "hole_mass_mₑ": 4.2, "hole_masses_by_direction_mₑ": {"at 2° from the normal to the ab plane": 2.3, "at 2° from a": 4.1, "along b": 22}, "hole_density_of_states_mass_mₑ": 8.1, "effective_density_of_valence_states_at_300_K_per_cm3": 5.8e+20, "valence_top_at": "near k = (0.62, 0.11, −0.53)", "distance_to_the_next_valence_band_eV": 0.0}, "ground_state": {"method": "r²SCAN", "program": "dft", "energy_above_hull_meV_per_atom": 0, "magnetic_order": "none"}, "notes_on_the_results": {"notes": ["The remaining notes are on the crystal's structure and ground state.", "The ground state's band edges weren't searched for again with spin–orbit coupling, so its gap with that may be too wide.", "Without spin–orbit coupling, a wide gap in r²SCAN of an oxide of Bi is typically within about 10% of the measured edge of absorption."], "on_the_method": {"known_error": "We have no test on bands as narrow as its electrons' and holes', whose masses depend strongly on the functional, and whose real carriers often hop as small polarons."}}, "run_times": {"this_property": ["r²SCAN single point with band energies, 7 runs (36 atoms, 24 k-points): from 8 s (bands at 2 k-points) to 87 s (bands at 245 k-points) on 16 vCPUs (AMD EPYC), summing to 6.7 min.", "BoltzTraP2, band interpolation and Boltzmann transport (36 atoms, 10 bands, 726 irreducible k-points): 24 s on 4 vCPUs (Intel Xeon).", "Together these used 1.8 vCPU-hours."]}}